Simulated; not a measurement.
{"material": "Pnma TiSi(210) on P4/nmm LiOH(001)", "family": "metals on semiconductors and insulators", "design": {"substrate": "LiOH", "film": "TiSi", "fit": 1}, "method": "One abrupt interface between two stoichiometric slabs in vacuum, at 0 K, with the film strained to the substrate. Indices are on the axes of each space group's standard setting. Each crystal was relaxed beforehand in r²SCAN+rVV10 in VASP. The learned potential PET-MAD ranked its faces and endings, and with D3 chose the arrangement, and but for magnetic metals and some other magnets set the film's thinning and inner displacements and each slab's far face, which DFT holds as they are. r²SCAN+rVV10 in our DFT code (PAW, 480 eV, dipole correction) relaxed up to 6 Å on each side of the interface, and the same atoms of each slab alone, for up to three pairs of endings. The values are those of the pair with the highest work of separation less the cost of its two cuts, which is the potential's less what the bare slabs gain in DFT. Band edges are those of the unstrained bulk crystals in HSE06, plus any spin–orbit shift from r²SCAN in VASP, lined up by the atoms' potentials in each slab's middle, and followed to the interface along any field there.", "check_against_measurements": {"summary": "The barriers were compared with published measurements on 249 pairs, whatever face was measured and with a pair's two barriers related by its measured gap, and were 0.45 eV off for electrons and 0.53 for holes (root mean square), with the largest misses on wide gaps. Their differences between two substrates under one metal beat predicting none, though for electrons only narrowly without the gaps of over 5 eV, but those between two metals on one substrate didn't: they were 0.44 eV off against 0.38, though 70% of those measured at 0.2 eV or more had the right sign. The works were compared with those of 62 pairs, mostly from liquid drops on ceramics or glass and then raised by 28% (the median by which the solid metals' calculated surface energies exceed their liquids' measured surface tensions), and were 0.76 J/m² too high on average, most of all on nitrides, SiC and diamond, and their differences were worse than predicting none (1.04 against 0.54 J/m²). The dipole is unchecked. Where two metals' barriers were calculated to differ by 0.65 eV or more, the measured difference was typically a third of that, so a ranking of metals is the calculation's, and may not hold in real contacts. The 25 electron barriers that were calculated at 0.6 eV or less, with 1.5 eV or more for holes, were 0.5 eV too low on average. About a fifth of the library was added after this comparison: most of its magnets, ordered alloys and semimetals, every crystal of over 24 atoms, and those with Pr, Nd or a noble gas. Eleven electron barriers with those metals, seven of them Cr's, were then 0.77 eV off, or 0.43 without Cr on BN, which was 2.2 eV too low. Three more were stopped unfinished.", "properties": {"electron barrier": {"bar": "missed, with an error in a change of substrate of 0.63 eV, against a bar of 0.40 and 1.31 for predicting no change", "least_change_taken_as_resolved": "0.65 eV"}, "hole barrier": {"bar": "missed, with an error in a change of substrate of 0.80 eV, against a bar of 0.40 and 1.71 for predicting no change", "least_change_taken_as_resolved": "0.8 eV"}}, "failed": {"a barrier's change between two metals on one substrate": "an error of 0.44 eV, against a bar of 0.40 and 0.38 for predicting no change", "work of separation": "an error in a change of 1.04 J/m², against a bar of 0.45 and 0.54 for predicting no change"}}, "known_limit": "Against measurements of liquid metals on crystals with a gap, this method's works of separation did worse than predicting no change. They are those of ideal, clean faces, and can be many times the measured ones, above all on diamond, SiC and nitrides.", "warnings": ["Nothing tests how far the two crystals would react in time, or whether this interface could be grown. Other faces, endings or oxygen contents can give very different values."], "caution": "Some of these results are doubtful; see the notes after them.", "substrate": {"formula": "LiOH", "space_group": "P4/nmm", "lattice_lengths_A": [3.505, 3.505, 4.086], "face": "(001)", "cells_in_the_ending": 1, "outer_planes_before_relaxing": "H, O at 1.0 Å, Li₂ at 1.8 Å, O at 2.6 Å", "on_the_relaxed_bare_face": "each element's outermost atom lies at a depth of 0.0 Å for H, 1.0 Å for O and 1.8 Å for Li", "hse06_gap_eV": 6.19, "r2scan_rvv10_gap_without_spin_orbit_coupling_eV": 4.93, "spin_orbit_coupling_included": false, "bare_ionisation_energy_eV": 6.0, "bare_electron_affinity_eV": -0.19}, "film": {"formula": "TiSi", "space_group": "Pnma", "lattice_lengths_A": [6.5, 3.627, 4.988], "face": "(210)", "cells_in_the_ending": 1, "outer_planes_before_relaxing": "Ti₂Si₂, Ti₂Si₂ at 0.7 Å, Ti₂Si₂ at 2.5 Å", "on_the_relaxed_bare_face": "each element's outermost atom lies at a depth of 0.0 Å for Si and 0.4 Å for Ti", "note": "The lattice lengths are the unstrained crystal's, and the bare levels the strained film's.", "bare_work_function_eV": 4.46}, "fit": "1 cell of TiSi(210) on 4 of LiOH(001), with [001] along [110], in 49.1 Å² and 160 atoms; the film is strained by +1.8% and −0.6% in the plane and +0.1% along its normal", "values": {"electron_barrier_eV": 1.62, "hole_barrier_eV": 4.56, "work_of_separation_J_per_m2": 0.46, "shortest_distance_across_A": 2.05, "interface_dipole_eV": 3.02}, "standard_errors": {}, "definitions": {"electron_barrier_eV": "The substrate's conduction edge less the Fermi level.", "hole_barrier_eV": "The Fermi level less the substrate's valence edge.", "work_of_separation_J_per_m2": "The energy to part the interface into two relaxed slabs, with the film still strained.", "shortest_distance_across_A": "The shortest distance between an atom of the substrate and one of the film.", "interface_dipole_eV": "How far joining raises the film's levels against the substrate's, from where a common vacuum level puts them."}, "search": ["the learned potential PET-MAD, with D3's dispersion, relaxed 32 placings, and has a work of separation of 0.71 J/m² for this one", "LiOH ends, before relaxing and in one cell of its face, in H, O at 1.0 Å, Li₂ at 1.8 Å, O at 2.6 Å", "TiSi ends, before relaxing and in one cell of its face, in Ti₂Si₂, Ti₂Si₂ at 0.7 Å, Ti₂Si₂ at 2.5 Å"], "other_endings": [], "bonding": "shortest distance across 2.05 Å (Ti–O, the film's atom first); contacts within 1.17 times their covalent radii and 0.7 Å of both atoms' shortest: Ti–O 2.0 per nm² at 2.05 Å", "structure": {"cell_A": [[3.505, 3.505, 0.0], [-7.009, 7.009, 0.0], [0.0, 0.0, 44.8]], "symbols": "H O Li Li O H H O Li Li O H H O Li Li O H H O Li Li O H H O Li Li O H H O Li Li O H H O Li Li O H H O Li Li O H H O Li Li O H H O Li Li O H H O Li Li O H H O Li Li O H H O Li Li O H H O Li Li O H H O Li Li O H H O Li Li O H H O Li Li O H H O Li Li O H H O Li Li O H H O Li Li O H Si Si Ti Ti Ti Ti Si Si Si Si Ti Ti Ti Ti Si Si Si Si Ti Ti Ti Ti Si Si Si Si Ti Ti Ti Ti Si Si Si Si Ti Ti Ti Ti Si Si", "substrate_atoms": 120, "positions_from_the_learned_potential_A": [[-3.5, 5.25, 6.6], [-3.5, 5.25, 7.56], [0.0, 7.01, 8.4], [-1.75, 5.25, 8.4], [-1.75, 3.5, 9.24], [-1.76, 3.49, 10.2], [-3.51, 5.25, 10.68], [-3.5, 5.26, 11.64], [-3.5, 3.5, 12.48], [-1.75, 5.26, 12.48], [-1.75, 3.5, 13.32], [-1.75, 3.5, 14.29], [-3.5, 5.26, 14.76], [-3.5, 5.26, 15.72], [-3.5, 3.5, 16.57], [-1.75, 5.26, 16.57], [-1.75, 3.5, 17.41], [-1.75, 3.5, 18.37], [-3.5, 5.26, 18.85], [-3.5, 5.26, 19.81], [-3.5, 3.5, 20.65], [-1.75, 5.26, 20.65], [-1.75, 3.5, 21.5], [-1.63, 3.69, 22.43], [-3.4, 5.14, 22.92], [-3.56, 5.18, 23.87], [-0.14, 6.91, 24.72], [-1.94, 5.21, 24.92], [-1.88, 3.22, 25.63], [-1.75, 2.27, 25.44], [-3.5, 8.75, 6.6], [-3.5, 8.76, 7.56], [-3.5, 7.01, 8.4], [-1.75, 8.76, 8.4], [-1.75, 7.01, 9.24], [-1.76, 7.0, 10.2], [-3.51, 8.76, 10.68], [-3.5, 8.76, 11.64], [-3.5, 7.01, 12.48], [-5.26, 5.26, 12.48], [-1.75, 7.01, 13.32], [-1.75, 7.01, 14.29], [-3.5, 8.76, 14.76], [-3.5, 8.76, 15.72], [-3.5, 7.01, 16.57], [-5.26, 5.26, 16.57], [-1.75, 7.01, 17.41], [-1.75, 7.01, 18.37], [-3.5, 8.76, 18.85], [-3.5, 8.76, 19.81], [-3.5, 7.01, 20.65], [-5.26, 5.26, 20.65], [-1.75, 7.01, 21.5], [-1.76, 7.13, 22.45], [-3.52, 8.69, 22.84], [-3.6, 8.83, 23.79], [-3.6, 7.0, 24.57], [-1.8, 8.75, 24.53], [-1.91, 7.03, 25.39], [-2.09, 7.46, 26.25], [-0.0, 1.74, 6.6], [0.0, 1.75, 7.56], [-3.5, 10.51, 8.4], [-5.26, 8.76, 8.4], [-5.25, 7.01, 9.24], [-5.27, 7.0, 10.2], [-0.01, 1.75, 10.68], [0.0, 1.75, 11.64], [0.0, 0.0, 12.48], [1.75, 1.75, 12.48], [-5.26, 7.01, 13.32], [-5.26, 7.01, 14.29], [0.0, 1.75, 14.76], [0.0, 1.75, 15.72], [0.0, 0.0, 16.57], [1.75, 1.75, 16.57], [-5.26, 7.01, 17.41], [-5.26, 7.01, 18.37], [0.0, 1.75, 18.85], [0.0, 1.75, 19.81], [0.0, 0.0, 20.65], [1.75, 1.75, 20.65], [-5.26, 7.01, 21.5], [-5.27, 7.01, 22.45], [0.3, 2.03, 22.71], [-0.01, 1.86, 23.6], [-0.04, 0.17, 24.43], [1.69, 1.91, 24.7], [-5.27, 7.11, 25.53], [-5.89, 6.64, 26.12], [-0.0, 5.25, 6.6], [0.0, 5.25, 7.56], [0.0, 3.5, 8.4], [1.75, 5.25, 8.4], [1.76, 3.5, 9.24], [1.74, 3.49, 10.2], [-0.01, 5.25, 10.68], [0.0, 5.26, 11.64], [0.0, 3.5, 12.48], [1.75, 5.26, 12.48], [1.75, 3.5, 13.32], [1.75, 3.5, 14.29], [0.0, 5.26, 14.76], [0.0, 5.26, 15.72], [0.0, 3.5, 16.57], [1.75, 5.26, 16.57], [1.75, 3.5, 17.41], [1.75, 3.5, 18.37], [0.0, 5.26, 18.85], [0.0, 5.26, 19.81], [0.0, 3.5, 20.65], [1.75, 5.26, 20.65], [1.75, 3.5, 21.5], [2.01, 3.13, 22.35], [-0.75, 5.5, 22.9], [-0.34, 5.25, 23.73], [-0.17, 3.53, 24.54], [1.55, 4.97, 23.4], [1.69, 3.82, 25.04], [1.49, 3.94, 25.98], [-3.14, 9.43, 38.2], [-0.34, 5.22, 38.2], [-2.22, 6.93, 37.78], [2.16, 4.31, 37.78], [-5.22, 8.13, 37.35], [-2.55, 3.8, 37.35], [-4.39, 5.66, 37.48], [-0.07, 2.97, 37.48], [-1.16, 7.56, 35.63], [1.53, 3.24, 35.63], [-0.32, 5.07, 35.54], [-2.99, 9.41, 35.54], [-3.31, 6.27, 35.02], [-0.69, 1.89, 35.02], [-2.43, 3.81, 34.85], [-5.23, 8.02, 34.85], [0.7, 5.62, 33.23], [-3.53, 8.38, 33.23], [1.58, 3.15, 33.09], [-1.08, 7.51, 33.09], [-1.41, 4.34, 32.59], [-5.76, 7.0, 32.59], [-0.55, 1.89, 32.48], [-3.31, 6.13, 32.47], [2.62, 3.71, 30.85], [-1.63, 6.46, 30.84], [-3.52, 8.25, 30.67], [0.84, 5.59, 30.67], [0.49, 2.45, 30.21], [-3.88, 5.09, 30.21], [-5.67, 6.98, 30.03], [-1.39, 4.24, 30.01], [-2.49, 8.8, 28.27], [0.28, 4.56, 28.24], [-1.61, 6.36, 28.34], [2.71, 3.68, 28.38], [-4.64, 7.53, 27.76], [-1.94, 3.2, 27.68], [-3.7, 5.06, 27.65], [0.54, 2.26, 27.64]], "relaxed_positions_A": [[-3.5, 5.25, 6.6], [-3.5, 5.25, 7.56], [0.0, 7.01, 8.4], [-1.75, 5.25, 8.4], [-1.75, 3.5, 9.24], [-1.76, 3.49, 10.2], [-3.51, 5.25, 10.68], [-3.5, 5.26, 11.64], [-3.5, 3.5, 12.48], [-1.75, 5.26, 12.48], [-1.75, 3.5, 13.32], [-1.75, 3.5, 14.29], [-3.5, 5.26, 14.76], [-3.5, 5.26, 15.72], [-3.5, 3.5, 16.57], [-1.75, 5.26, 16.57], [-1.75, 3.5, 17.41], [-1.75, 3.5, 18.37], [-3.5, 5.26, 18.85], [-3.5, 5.26, 19.81], [-3.5, 3.5, 20.65], [-1.75, 5.26, 20.65], [-1.75, 3.5, 21.5], [-1.55, 3.6, 22.43], [-3.32, 5.03, 22.96], [-3.6, 5.11, 23.87], [-0.2, 6.88, 24.84], [-2.02, 5.19, 25.01], [-1.92, 3.19, 25.75], [-1.78, 2.23, 25.59], [-3.5, 8.75, 6.6], [-3.5, 8.76, 7.56], [-3.5, 7.01, 8.4], [-1.75, 8.76, 8.4], [-1.75, 7.01, 9.24], [-1.76, 7.0, 10.2], [-3.51, 8.76, 10.68], [-3.5, 8.76, 11.64], [-3.5, 7.01, 12.48], [-5.26, 5.26, 12.48], [-1.75, 7.01, 13.32], [-1.75, 7.01, 14.29], [-3.5, 8.76, 14.76], [-3.5, 8.76, 15.72], [-3.5, 7.01, 16.57], [-5.26, 5.26, 16.57], [-1.75, 7.01, 17.41], [-1.75, 7.01, 18.37], [-3.5, 8.76, 18.85], [-3.5, 8.76, 19.81], [-3.5, 7.01, 20.65], [-5.26, 5.26, 20.65], [-1.75, 7.01, 21.5], [-1.69, 7.2, 22.44], [-3.62, 8.51, 22.7], [-3.67, 8.8, 23.62], [-3.67, 6.97, 24.54], [-1.9, 8.74, 24.52], [-2.0, 7.05, 25.39], [-2.21, 7.34, 26.29], [-0.0, 1.74, 6.6], [0.0, 1.75, 7.56], [-3.5, 10.51, 8.4], [-5.26, 8.76, 8.4], [-5.25, 7.01, 9.24], [-5.27, 7.0, 10.2], [-0.01, 1.75, 10.68], [0.0, 1.75, 11.64], [0.0, 0.0, 12.48], [1.75, 1.75, 12.48], [-5.26, 7.01, 13.32], [-5.26, 7.01, 14.29], [0.0, 1.75, 14.76], [0.0, 1.75, 15.72], [0.0, 0.0, 16.57], [1.75, 1.75, 16.57], [-5.26, 7.01, 17.41], [-5.26, 7.01, 18.37], [0.0, 1.75, 18.85], [0.0, 1.75, 19.81], [0.0, 0.0, 20.65], [1.75, 1.75, 20.65], [-5.26, 7.01, 21.5], [-5.31, 6.95, 22.45], [0.22, 2.15, 22.71], [-0.13, 1.89, 23.57], [-0.08, 0.12, 24.33], [1.64, 1.85, 24.6], [-5.41, 7.06, 25.26], [-5.83, 6.85, 26.11], [-0.0, 5.25, 6.6], [0.0, 5.25, 7.56], [0.0, 3.5, 8.4], [1.75, 5.25, 8.4], [1.76, 3.5, 9.24], [1.74, 3.49, 10.2], [-0.01, 5.25, 10.68], [0.0, 5.26, 11.64], [0.0, 3.5, 12.48], [1.75, 5.26, 12.48], [1.75, 3.5, 13.32], [1.75, 3.5, 14.29], [0.0, 5.26, 14.76], [0.0, 5.26, 15.72], [0.0, 3.5, 16.57], [1.75, 5.26, 16.57], [1.75, 3.5, 17.41], [1.75, 3.5, 18.37], [0.0, 5.26, 18.85], [0.0, 5.26, 19.81], [0.0, 3.5, 20.65], [1.75, 5.26, 20.65], [1.75, 3.5, 21.5], [2.08, 3.16, 22.34], [-0.83, 5.49, 23.0], [-0.39, 5.22, 23.81], [-0.21, 3.5, 24.66], [1.48, 4.95, 23.54], [1.67, 3.75, 25.02], [1.66, 3.73, 25.99], [-3.12, 9.5, 38.41], [-0.33, 5.28, 38.41], [-2.21, 6.99, 37.99], [2.18, 4.37, 37.99], [-5.21, 8.2, 37.56], [-2.54, 3.86, 37.56], [-4.38, 5.73, 37.69], [-0.06, 3.03, 37.69], [-1.15, 7.63, 35.84], [1.54, 3.31, 35.84], [-0.31, 5.14, 35.75], [-2.98, 9.47, 35.75], [-3.3, 6.34, 35.23], [-0.67, 1.95, 35.24], [-2.42, 3.88, 35.06], [-5.22, 8.08, 35.06], [0.72, 5.68, 33.44], [-3.52, 8.45, 33.45], [1.59, 3.22, 33.3], [-1.07, 7.57, 33.3], [-1.4, 4.4, 32.8], [-5.75, 7.07, 32.8], [-0.53, 1.96, 32.67], [-3.3, 6.19, 32.67], [2.65, 3.74, 31.06], [-1.58, 6.51, 31.05], [-3.49, 8.29, 30.87], [0.88, 5.64, 30.85], [0.53, 2.48, 30.38], [-3.82, 5.12, 30.39], [-5.63, 7.0, 30.27], [-1.35, 4.28, 30.19], [-2.4, 8.88, 28.43], [0.32, 4.59, 28.39], [-1.55, 6.41, 28.55], [2.78, 3.71, 28.57], [-4.55, 7.61, 28.11], [-1.92, 3.24, 27.8], [-3.65, 5.15, 27.79], [0.59, 2.29, 27.78]], "largest_force_eV_per_A": 0.032}, "notes_on_the_results": {"warnings": ["The joined cell has rearranged, moving an atom of H in LiOH by 1.6 Å, and another search could end elsewhere."]}, "run_times": ["structure search with the learned potential PET-MAD and D3 (160 atoms): 522 s on 16 vCPUs (Intel Xeon).", "r²SCAN+rVV10 potentials and edges of a bulk crystal in our DFT code (6 atoms): 3 s on 16 vCPUs (AMD EPYC).", "HSE06 band edges of a bulk crystal in our DFT code (6 atoms): 5 s on 16 vCPUs (AMD EPYC).", "r²SCAN+rVV10 relaxation of a slab in our DFT code, 3 runs (40 to 160 atoms): 26 to 425 s each on 16 vCPUs (AMD EPYC).", "r²SCAN+rVV10 single point of a slab in our DFT code, 3 runs (40 to 160 atoms): 24 to 317 s each on 16 vCPUs (AMD EPYC)."]}